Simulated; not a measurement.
{"material": "amorphous Al₅₉Mg₂₂Si₁₉ oxide", "family": "silicate, aluminate and oxynitride glasses", "design": {"Al": 59, "Mg": 22, "Sr": 0, "La": 0, "Y": 0, "Sc": 0, "Ta": 0, "Ti": 0, "nitrogen": 0}, "nominal_atomic_percent": {"Al": 23.74, "Mg": 8.85, "Si": 7.65, "O": 59.76}, "method": "One small cell of this glass, which a learned potential quenched from the melt. r²SCAN in the DFT code relaxed the atoms without spin, in a cell whose volume the potential had set, and HSE06 was run on the result. A gap lies between a cell's highest filled and lowest empty levels at Γ, so tail and defect states count. The formation energy is from the elements' crystals and O₂ and N₂ molecules, with no correction. The quench is many orders of magnitude faster than any real melt's, and the glass has no hydrogen or pores, so a deposited film may be denser or lighter. This composition may crystallise or unmix when it is really melted.", "check_against_measurements": "None of these values has been checked against measurements.", "atoms_in_the_cell": {"Al": 18, "Mg": 7, "O": 46, "Si": 6}, "shows_crystalline_order": false, "formation_energy_ev_per_atom": -3.024, "r2scan_gap_ev": 3.492, "hse06_gap_ev": 4.581, "relaxation": {"converged": true, "steps": 6, "energy_change_ev": -0.098, "largest_force_left_ev_per_angstrom": 0.052}, "structure_from_the_learned_potential": {"cubic_cell_side_angstrom": 9.794, "positions_angstrom": {"Al": [[4.696, 7.384, 7.263], [4.1, 1.692, 1.85], [6.816, 8.425, 8.953], [2.588, 0.857, 4.419], [0.193, 7.48, 8.56], [2.177, 9.574, 7.324], [2.513, 5.195, 8.352], [7.183, 1.677, 8.15], [3.227, 7.8, 3.799], [5.403, 3.952, 1.853], [7.066, 0.926, 1.311], [8.905, 3.17, 0.752], [0.413, 5.537, 3.907], [6.021, 7.487, 2.319], [2.013, 2.159, 9.349], [5.621, 0.005, 3.721], [9.762, 1.046, 2.967], [1.874, 3.213, 2.225]], "Mg": [[0.39, 8.056, 5.24], [2.98, 5.747, 2.032], [6.794, 4.429, 8.284], [0.35, 1.796, 6.698], [3.89, 2.705, 6.94], [6.182, 3.077, 5.163], [7.299, 7.089, 6.523]], "O": [[3.49, 8.553, 7.611], [5.882, 7.553, 0.485], [1.302, 1.032, 8.262], [5.758, 4.473, 0.211], [0.447, 6.088, 5.589], [2.179, 8.945, 4.601], [3.248, 6.114, 4.271], [1.551, 1.869, 3.329], [6.984, 0.386, 9.417], [3.282, 5.834, 6.905], [0.46, 3.633, 6.558], [6.094, 8.492, 7.375], [4.933, 5.914, 1.92], [2.794, 3.448, 8.408], [3.007, 1.287, 0.655], [8.55, 1.76, 1.857], [3.654, 3.44, 2.101], [3.371, 5.864, 9.768], [8.05, 2.913, 9.054], [8.777, 4.567, 4.047], [8.19, 8.494, 5.416], [0.798, 8.461, 7.188], [0.331, 7.167, 3.237], [4.918, 8.205, 3.605], [8.249, 4.572, 1.499], [0.766, 5.737, 8.147], [7.293, 6.544, 3.002], [5.383, 6.471, 5.776], [0.438, 9.457, 2.128], [8.269, 7.597, 8.512], [0.902, 3.01, 0.718], [6.643, 9.366, 2.339], [5.768, 2.087, 1.566], [6.377, 4.021, 3.342], [2.565, 7.698, 2.178], [8.107, 5.273, 7.001], [8.256, 1.029, 6.918], [4.383, 3.901, 5.426], [2.639, 1.238, 6.124], [0.682, 7.486, 0.427], [9.311, 0.897, 4.664], [4.13, 0.978, 3.497], [1.474, 4.756, 2.795], [5.984, 2.666, 7.263], [5.496, 6.134, 8.32], [6.613, 0.922, 4.847]], "Si": [[5.058, 6.008, 0.136], [8.014, 0.288, 5.481], [0.945, 7.964, 1.924], [7.684, 4.994, 2.963], [4.098, 5.491, 5.514], [9.714, 5.095, 6.798]]}}, "structure_relaxed_by_dft": {"cubic_cell_side_angstrom": 9.794, "positions_angstrom": {"Al": [[4.696, 7.408, 7.274], [4.098, 1.68, 1.827], [6.815, 8.423, 8.954], [2.596, 0.862, 4.442], [0.178, 7.468, 8.583], [2.163, 9.561, 7.384], [2.484, 5.178, 8.346], [7.2, 1.663, 8.142], [3.232, 7.804, 3.802], [5.379, 3.973, 1.864], [7.065, 0.939, 1.306], [8.93, 3.157, 0.742], [0.418, 5.592, 3.905], [6.009, 7.451, 2.301], [2.027, 2.126, 9.381], [5.635, 9.788, 3.703], [9.767, 1.047, 2.963], [1.867, 3.252, 2.278]], "Mg": [[0.39, 8.07, 5.261], [2.951, 5.808, 1.944], [6.797, 4.427, 8.299], [0.373, 1.794, 6.705], [3.896, 2.717, 6.962], [6.195, 3.093, 5.171], [7.296, 7.096, 6.567]], "O": [[3.493, 8.566, 7.648], [5.86, 7.539, 0.473], [1.276, 1.03, 8.29], [5.741, 4.465, 0.207], [0.439, 6.102, 5.597], [2.201, 8.952, 4.62], [3.216, 6.119, 4.279], [1.545, 1.889, 3.357], [6.994, 0.385, 9.418], [3.247, 5.819, 6.908], [0.448, 3.629, 6.541], [6.098, 8.506, 7.377], [4.914, 5.895, 1.906], [2.784, 3.432, 8.431], [3.072, 1.208, 0.601], [8.546, 1.765, 1.866], [3.638, 3.416, 2.104], [3.358, 5.861, 9.747], [8.071, 2.9, 9.043], [8.806, 4.575, 4.029], [8.175, 8.474, 5.418], [0.787, 8.459, 7.208], [0.331, 7.227, 3.255], [4.935, 8.191, 3.612], [8.271, 4.558, 1.474], [0.733, 5.72, 8.146], [7.308, 6.526, 2.95], [5.345, 6.511, 5.778], [0.491, 9.505, 2.079], [8.255, 7.581, 8.512], [0.931, 2.978, 0.765], [6.651, 9.368, 2.323], [5.768, 2.098, 1.569], [6.398, 4.017, 3.335], [2.578, 7.735, 2.175], [8.089, 5.256, 6.975], [8.27, 1.018, 6.904], [4.397, 3.918, 5.439], [2.622, 1.255, 6.146], [0.679, 7.461, 0.451], [9.325, 0.854, 4.659], [4.133, 0.96, 3.485], [1.459, 4.821, 2.753], [5.994, 2.657, 7.261], [5.493, 6.127, 8.305], [6.618, 0.915, 4.843]], "Si": [[5.047, 5.996, 0.11], [8.017, 0.266, 5.481], [0.957, 7.993, 1.928], [7.712, 4.975, 2.935], [4.075, 5.511, 5.528], [9.7, 5.085, 6.781]]}}, "run_times": ["a learned potential's quench at 7 K/ps in LAMMPS, 4 melts to a run, 4 runs (398 to 402 atoms): 2,803 to 4,567 s each on 4 vCPUs (AMD EPYC, Intel Xeon).", "a learned potential's quench of 6 small cells in LAMMPS (77 atoms): 204 s on 4 vCPUs (AMD EPYC).", "r²SCAN relaxation, 6 runs (77 to 82 atoms): 13 to 45 s each on 16 vCPUs (AMD EPYC, Intel Xeon).", "r²SCAN single point, 6 runs (77 to 82 atoms): 5 to 14 s each on 16 vCPUs (AMD EPYC, Intel Xeon).", "HSE06 single point, 6 runs (77 to 82 atoms): 15 to 45 s each on 16 vCPUs (AMD EPYC, Intel Xeon)."]}